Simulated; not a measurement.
{"material": "R-3 Mo₃Te₄(10-11) on C2/c Ta₂O₅(111)", "family": "metals on semiconductors and insulators", "design": {"substrate": "Ta2O5", "film": "Mo3Te4", "fit": 1}, "method": "One abrupt interface between two stoichiometric slabs in vacuum, at 0 K, with the film strained to the substrate. Indices are on the axes of each space group's standard setting. Each crystal was relaxed beforehand in r²SCAN+rVV10 in VASP. The learned potential PET-MAD ranked its faces and endings, and with D3 chose the arrangement, and but for magnetic metals and some other magnets set the film's thinning and inner displacements and each slab's far face, which DFT holds as they are. r²SCAN+rVV10 in our DFT code (PAW, 480 eV, dipole correction) relaxed up to 6 Å on each side of the interface, and the same atoms of each slab alone, for up to three pairs of endings. The values are those of the pair with the highest work of separation less the cost of its two cuts, which is the potential's less what the bare slabs gain in DFT. Band edges are those of the unstrained bulk crystals in HSE06, plus any spin–orbit shift from r²SCAN in VASP, lined up by the atoms' potentials in each slab's middle, and followed to the interface along any field there.", "check_against_measurements": {"summary": "The barriers were compared with published measurements on 249 pairs, whatever face was measured and with a pair's two barriers related by its measured gap, and were 0.45 eV off for electrons and 0.53 for holes (root mean square), with the largest misses on wide gaps. Their differences between two substrates under one metal beat predicting none, though for electrons only narrowly without the gaps of over 5 eV, but those between two metals on one substrate didn't: they were 0.44 eV off against 0.38, though 70% of those measured at 0.2 eV or more had the right sign. The works were compared with those of 62 pairs, mostly from liquid drops on ceramics or glass and then raised by 28% (the median by which the solid metals' calculated surface energies exceed their liquids' measured surface tensions), and were 0.76 J/m² too high on average, most of all on nitrides, SiC and diamond, and their differences were worse than predicting none (1.04 against 0.54 J/m²). The dipole is unchecked. Where two metals' barriers were calculated to differ by 0.65 eV or more, the measured difference was typically a third of that, so a ranking of metals is the calculation's, and may not hold in real contacts. The 25 electron barriers that were calculated at 0.6 eV or less, with 1.5 eV or more for holes, were 0.5 eV too low on average. About a fifth of the library was added after this comparison: most of its magnets, ordered alloys and semimetals, every crystal of over 24 atoms, and those with Pr, Nd or a noble gas. Eleven electron barriers with those metals, seven of them Cr's, were then 0.77 eV off, or 0.43 without Cr on BN, which was 2.2 eV too low. Three more were stopped unfinished.", "properties": {"electron barrier": {"bar": "missed, with an error in a change of substrate of 0.63 eV, against a bar of 0.40 and 1.31 for predicting no change", "least_change_taken_as_resolved": "0.65 eV"}, "hole barrier": {"bar": "missed, with an error in a change of substrate of 0.80 eV, against a bar of 0.40 and 1.71 for predicting no change", "least_change_taken_as_resolved": "0.8 eV"}}, "failed": {"a barrier's change between two metals on one substrate": "an error of 0.44 eV, against a bar of 0.40 and 0.38 for predicting no change", "work of separation": "an error in a change of 1.04 J/m², against a bar of 0.45 and 0.54 for predicting no change"}}, "known_limit": "Against measurements of liquid metals on crystals with a gap, this method's works of separation did worse than predicting no change. They are those of ideal, clean faces, and can be many times the measured ones, above all on diamond, SiC and nitrides. Our DFT code often warns that a k-mesh, which is shifted off Γ, lacks the crystal's symmetry. For 107 bulk crystals with that warning, the HSE06 gaps were within 0.1 eV of VASP's. Its effect on the slabs is untested.", "warnings": ["This is the B form of Ta₂O₅, which is made under pressure, and not the form of usual films.", "Nothing tests how far the two crystals would react in time, or whether this interface could be grown. Other faces, endings or oxygen contents can give very different values."], "substrate": {"formula": "Ta2O5", "space_group": "C2/c", "lattice_lengths_A": [12.798, 4.838, 5.511], "face": "(111)", "cells_in_the_ending": 1, "outer_planes_before_relaxing": "O₂, Ta₂O₂ at 0.8 Å, O₂ at 1.3 Å, Ta₂O₂ at 1.9 Å", "on_the_relaxed_bare_face": "each element's outermost atom lies at a depth of 0.0 Å for O and 0.8 Å for Ta", "hse06_gap_eV": 4.69, "r2scan_rvv10_gap_without_spin_orbit_coupling_eV": 3.68, "spin_orbit_coupling_included": true, "bare_ionisation_energy_eV": 8.27, "bare_electron_affinity_eV": 3.59}, "film": {"formula": "Mo3Te4", "space_group": "R-3", "lattice_lengths_A": [10.278, 10.278, 11.773], "face": "(10-11)", "cells_in_the_ending": 1, "outer_planes_before_relaxing": "Te, MoTe at 0.8 Å, Te at 1.0 Å, MoTe at 2.0 Å", "on_the_relaxed_bare_face": "each element's outermost atom lies at a depth of 0.0 Å for Te and 1.0 Å for Mo", "note": "The lattice lengths are the unstrained crystal's, and the bare levels the strained film's.", "bare_work_function_eV": 5.0}, "fit": "1 cell of Mo₃Te₄(10-11) on 1 of Ta₂O₅(111), with [01-1-1] along [1-10], in 50.1 Å² and 112 atoms; the film is strained by +3.1% and −4.0% in the plane and +0.6% along its normal", "values": {"electron_barrier_eV": 1.58, "hole_barrier_eV": 3.11, "work_of_separation_J_per_m2": 0.61, "shortest_distance_across_A": 2.23, "interface_dipole_eV": -0.16}, "standard_errors": {}, "definitions": {"electron_barrier_eV": "The substrate's conduction edge less the Fermi level.", "hole_barrier_eV": "The Fermi level less the substrate's valence edge.", "work_of_separation_J_per_m2": "The energy to part the interface into two relaxed slabs, with the film still strained.", "shortest_distance_across_A": "The shortest distance between an atom of the substrate and one of the film.", "interface_dipole_eV": "How far joining raises the film's levels against the substrate's, from where a common vacuum level puts them."}, "search": ["the learned potential PET-MAD, with D3's dispersion, relaxed 32 placings, and has a work of separation of 0.68 J/m² for this one", "Ta₂O₅ ends, before relaxing and in one cell of its face, in O₂, Ta₂O₂ at 0.8 Å, O₂ at 1.3 Å, Ta₂O₂ at 1.9 Å", "Mo₃Te₄ ends, before relaxing and in one cell of its face, in Te, MoTe at 0.8 Å, Te at 1.0 Å, MoTe at 2.0 Å"], "other_endings": [], "bonding": "shortest distance across 2.23 Å (Mo–O, the film's atom first); contacts within 1.17 times their covalent radii and 0.7 Å of both atoms' shortest: Mo–O 2.0 per nm² at 2.23 Å, Te–Ta 6.0 per nm² at 3.16–3.46 Å", "structure": {"cell_A": [[6.841, 0.0, 0.0], [-0.434, 7.32, 0.0], [0.0, 0.0, 48.0]], "symbols": "O O O Ta O Ta O O Ta O Ta O O O O O O Ta O Ta O O Ta O Ta O O O O O O Ta O Ta O O Ta O Ta O O O O O O Ta O Ta O O Ta O Ta O O O O O O Ta O Ta O O Ta O Ta O O O O O O Ta O Ta O O Ta O Ta O O O Te Te Mo Te Te Mo Mo Mo Mo Te Te Mo Te Te Te Te Mo Te Te Mo Mo Mo Mo Te Te Mo Te Te", "substrate_atoms": 84, "positions_from_the_learned_potential_A": [[-0.03, 6.26, 7.4], [2.84, 6.93, 7.54], [1.91, 4.12, 8.01], [0.03, 4.46, 8.2], [4.9, 4.38, 8.17], [0.15, 0.58, 8.35], [-0.09, 2.36, 7.83], [3.64, 2.03, 8.84], [3.43, 3.82, 9.19], [5.51, 0.1, 9.29], [3.55, 0.09, 9.18], [1.54, 0.64, 9.57], [0.15, 4.94, 9.92], [2.74, 5.66, 10.1], [1.96, 3.2, 10.74], [4.52, 3.85, 10.88], [3.56, 0.96, 11.36], [1.61, 1.49, 11.62], [6.51, 1.55, 11.58], [1.42, 5.09, 11.59], [1.0, 6.84, 11.94], [4.97, 6.3, 12.17], [5.09, 0.75, 12.58], [-0.04, 4.29, 12.55], [4.9, 4.38, 12.6], [2.85, 4.94, 12.9], [1.89, 2.04, 13.32], [4.46, 2.63, 13.45], [3.68, 0.18, 14.08], [6.25, 0.76, 14.2], [4.85, 5.19, 14.62], [2.82, 5.73, 14.89], [0.91, 5.82, 14.9], [3.06, 2.04, 14.92], [2.72, 3.8, 15.34], [-0.15, 3.23, 15.48], [6.36, 4.99, 15.91], [1.66, 1.21, 15.92], [6.59, 1.3, 15.94], [4.56, 1.84, 16.2], [3.17, 6.27, 16.62], [5.74, 6.85, 16.75], [4.96, 4.4, 17.38], [0.68, 4.99, 17.51], [6.56, 2.09, 17.92], [4.53, 2.63, 18.19], [2.62, 2.73, 18.2], [4.33, 6.26, 18.22], [4.43, 0.71, 18.64], [1.56, 0.13, 18.78], [1.23, 1.89, 19.21], [2.94, 5.43, 19.22], [1.03, 5.53, 19.24], [5.84, 6.07, 19.5], [4.88, 3.17, 19.92], [0.61, 3.76, 20.05], [6.67, 1.3, 20.68], [2.4, 1.89, 20.81], [1.0, 6.32, 21.22], [5.8, 6.87, 21.5], [3.9, 6.96, 21.52], [6.03, 3.18, 21.53], [5.72, 4.94, 21.96], [2.85, 4.39, 22.15], [2.47, 6.16, 22.49], [4.61, 2.38, 22.54], [2.68, 2.44, 22.5], [0.72, 2.99, 22.83], [6.63, 0.1, 23.22], [2.33, 0.71, 23.35], [1.12, 5.54, 24.0], [3.75, 6.26, 24.09], [2.74, 3.25, 24.57], [0.74, 3.85, 24.93], [5.65, 3.78, 24.79], [0.89, 0.12, 24.89], [0.67, 1.91, 25.36], [4.55, 1.37, 26.01], [4.19, 3.2, 25.74], [5.88, 6.72, 25.88], [3.89, 6.71, 25.82], [1.99, 7.08, 26.0], [0.9, 4.46, 26.63], [3.9, 4.88, 26.53], [0.83, 6.23, 40.6], [6.55, 2.5, 39.9], [1.95, 3.95, 39.58], [4.22, 5.5, 39.66], [3.38, 1.77, 38.73], [-0.18, 4.87, 38.39], [2.03, 6.37, 38.14], [1.02, 2.66, 37.5], [3.29, 4.2, 37.3], [-0.3, 7.25, 36.96], [5.72, 3.57, 36.07], [1.14, 5.05, 36.0], [3.4, 6.55, 35.8], [2.36, 2.65, 35.13], [0.49, 6.05, 33.45], [6.34, 2.17, 32.71], [1.75, 3.67, 32.54], [4.05, 5.14, 32.52], [3.18, 1.43, 31.72], [6.49, 4.52, 31.19], [1.85, 6.02, 31.13], [0.9, 2.3, 30.39], [3.18, 3.8, 30.21], [-0.3, 6.85, 29.62], [5.6, 3.13, 28.89], [1.11, 4.57, 28.8], [3.32, 6.26, 28.96], [2.35, 2.22, 28.13]], "relaxed_positions_A": [[-0.03, 6.26, 7.4], [2.84, 6.93, 7.54], [1.91, 4.12, 8.01], [0.03, 4.46, 8.2], [4.9, 4.38, 8.17], [0.15, 0.58, 8.35], [-0.09, 2.36, 7.83], [3.64, 2.03, 8.84], [3.43, 3.82, 9.19], [5.51, 0.1, 9.29], [3.55, 0.09, 9.18], [1.54, 0.64, 9.57], [0.15, 4.94, 9.92], [2.74, 5.66, 10.1], [1.96, 3.2, 10.74], [4.52, 3.85, 10.88], [3.56, 0.96, 11.36], [1.61, 1.49, 11.62], [6.51, 1.55, 11.58], [1.42, 5.09, 11.59], [1.0, 6.84, 11.94], [4.97, 6.3, 12.17], [5.09, 0.75, 12.58], [-0.04, 4.29, 12.55], [4.9, 4.38, 12.6], [2.85, 4.94, 12.9], [1.89, 2.04, 13.32], [4.46, 2.63, 13.45], [3.68, 0.18, 14.08], [6.25, 0.76, 14.2], [4.85, 5.19, 14.62], [2.82, 5.73, 14.89], [0.91, 5.82, 14.9], [3.06, 2.04, 14.92], [2.72, 3.8, 15.34], [-0.15, 3.23, 15.48], [6.36, 4.99, 15.91], [1.66, 1.21, 15.92], [6.59, 1.3, 15.94], [4.56, 1.84, 16.2], [3.17, 6.27, 16.62], [5.74, 6.85, 16.75], [4.96, 4.4, 17.38], [0.68, 4.99, 17.51], [6.56, 2.09, 17.92], [4.53, 2.63, 18.19], [2.62, 2.73, 18.2], [4.33, 6.26, 18.22], [4.43, 0.71, 18.64], [1.56, 0.13, 18.78], [1.23, 1.89, 19.21], [2.94, 5.43, 19.22], [1.03, 5.53, 19.24], [5.84, 6.07, 19.5], [4.88, 3.17, 19.92], [0.61, 3.76, 20.05], [6.67, 1.3, 20.68], [2.4, 1.89, 20.81], [1.0, 6.32, 21.22], [5.8, 6.87, 21.51], [3.9, 6.96, 21.5], [6.04, 3.17, 21.55], [5.72, 4.94, 21.95], [2.85, 4.39, 22.13], [2.48, 6.15, 22.5], [4.62, 2.37, 22.55], [2.69, 2.44, 22.51], [0.72, 2.98, 22.81], [6.63, 0.09, 23.23], [2.33, 0.71, 23.35], [1.14, 5.54, 24.0], [3.76, 6.25, 24.08], [2.75, 3.25, 24.56], [0.74, 3.84, 24.95], [5.67, 3.79, 24.78], [0.91, 0.11, 24.9], [0.68, 1.91, 25.35], [4.57, 1.37, 25.99], [4.2, 3.2, 25.74], [5.9, 6.71, 25.88], [3.91, 6.71, 25.82], [2.01, 7.08, 26.0], [0.9, 4.45, 26.63], [3.92, 4.9, 26.53], [0.79, 6.12, 40.62], [6.51, 2.39, 39.92], [1.91, 3.84, 39.6], [4.17, 5.39, 39.68], [3.34, 1.66, 38.75], [-0.22, 4.76, 38.41], [1.99, 6.26, 38.16], [0.98, 2.55, 37.52], [3.25, 4.09, 37.31], [-0.34, 7.14, 36.98], [5.68, 3.46, 36.09], [1.1, 4.94, 36.02], [3.36, 6.44, 35.81], [2.32, 2.54, 35.14], [0.45, 5.94, 33.46], [6.3, 2.13, 32.7], [1.74, 3.61, 32.57], [4.02, 5.14, 32.55], [3.19, 1.42, 31.7], [6.44, 4.46, 31.22], [1.81, 5.96, 31.14], [0.92, 2.28, 30.41], [3.19, 3.79, 30.26], [-0.38, 6.78, 29.64], [5.58, 3.07, 28.91], [1.07, 4.55, 28.86], [3.26, 6.25, 28.96], [2.38, 2.24, 28.14]], "largest_force_eV_per_A": 0.018}, "run_times": ["structure search with the learned potential PET-MAD and D3 (112 atoms): 359 s on 16 vCPUs (AMD EPYC).", "r²SCAN+rVV10 potentials and edges of a bulk crystal in our DFT code (14 atoms): 9 s on 16 vCPUs (Intel Xeon).", "HSE06 band edges of a bulk crystal in our DFT code (14 atoms): 10 s on 16 vCPUs (AMD EPYC).", "r²SCAN+rVV10 relaxation of a slab in our DFT code, 3 runs (28 to 112 atoms): 52 to 308 s each on 16 vCPUs (AMD EPYC).", "r²SCAN+rVV10 single point of a slab in our DFT code, 3 runs (28 to 112 atoms): 34 to 162 s each on 16 vCPUs (AMD EPYC)."]}